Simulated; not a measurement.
{"formula": "Sr2Rh3IrGe4", "space_group": "P-4m2", "property": "Bader charges", "method": {"name": "r²SCAN, with Bader's analysis of the density", "program": "our DFT code", "known_error": "In our tests on over 100 crystals, our DFT code's and VASP's mean charges of an element differed by 0.01 e in the median, and by about 0.3 e at most, in perchlorates, where our DFT code's match a calculation with all the electrons."}, "notes": ["Sites are numbered by element in the order of the structure's list, and are given only where an element's atoms differ by 0.05 e or more.", "A Bader charge is not an oxidation state: in a salt it's usually smaller, and in an alloy it also counts how the atoms share the space.", "Our own script averages the atoms' charges, and gives any maximum of the density on a bond between two like atoms of a non-metal or metalloid to those atoms.", "Electrons between the atoms, as in an electride, count as an atom's unless the density has a maximum there.", "The values leave out spin–orbit coupling."], "structure": {"cell": {"a": 4.194, "c": 10.846}, "sites": [["Sr", "2g", 0, 0.5, 0.2503], ["Rh", "1a", 0, 0, 0], ["Rh", "1b", 0.5, 0.5, 0], ["Rh", "1c", 0.5, 0.5, 0.5], ["Ir", "1d", 0, 0, 0.5], ["Ge", "2g", 0, 0.5, 0.6175], ["Ge", "2g", 0, 0.5, 0.8836]], "relaxed_in": "r²SCAN", "starting_structure": "a guess, made by putting other elements into another crystal's structure, and relaxing or resizing it with learned potentials"}, "values": {"mean_charges_e": {"Sr": 1.41, "Rh": -0.58, "Ir": -0.91, "Ge": -0.04}, "charges_of_unlike_sites_e": {"Rh1": -0.61, "Rh2": -0.61, "Rh3": -0.53, "Ge1": 0.01, "Ge2": -0.09}, "mean_basin_volumes_Å3": {"Sr": 17.8, "Rh": 19.6, "Ir": 22.3, "Ge": 18.5}}, "ground_state": {"method": "r²SCAN", "program": "our DFT code", "energy_above_hull_meV_per_atom": 0, "magnetic_order": "none"}, "run_times": {"this_property": ["Our DFT code, r²SCAN single point with Bader charges (10 atoms, 432 k-points): 40 s on 4 vCPUs (AMD EPYC)."]}}